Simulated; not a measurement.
{"reaction": "Mo((CH3)3CN)2Cl2 + Si2H6 → Mo((CH3)3CN)2(SiH3)Cl + SiH3Cl", "what": "Silylation in the gas: Cl on Mo changes places with SiH3 on the Si of Si2H6.", "abbreviations": {"(CH3)3CN": "tert-butylimido, bound by N"}, "about": "One reaction of two uncharged molecules in the gas. The first is a precursor for atomic layer or chemical vapour deposition, a fragment of one or the product of its earlier exchanges, and the other a co-reactant, etchant, by-product or radical that it may meet. Such reactions run where doses overlap, and are only analogues of those on a surface. The reaction was listed by rule, so the same pair may react faster in another way, and its molecules may never have been made. Each is taken as a monomer, though some, such as BH3 and many of Al's, dimerise. Formulas show which atoms are joined, and no multiple bonds.", "method": {"program": "PySCF 2.15.1, in Gaussian basis sets with density fitting. Elements beyond Kr have scalar-relativistic core potentials, and lighter ones no relativity.", "search": "The learned potential OrbMol-v2 searched each molecule's shapes, conformers and spins. It sought the path from random guesses with the bonds half made, and by drawing the free molecules together, and followed each saddle down on both sides. Isomers of one complex are taken to interconvert freely.", "structures": "The lowest few forms of each molecule and the lowest path's saddles were relaxed in ωB97X-D3(BJ), in def2-TZVP with def2-SVP on C and H. So were that path's intermediates, and the reactants' complex and the deepest one where the potential binds them by over 34 kJ/mol, in one whole spin. That functional also gave the harmonic vibrations (by finite differences), the dipoles, the Mayer bond orders and the Hirshfeld charges, whose free atoms are spherical, spin-restricted Hartree–Fock ones.", "energies": "Single points on those structures in def2-TZVPD, with no counterpoise correction. ωB97M-V is the main method, and each molecule has the spin that is lowest in it. Open shells are unrestricted, and so is a singlet saddle, pair's complex or molecule with a partly filled d shell, where ωB97X-D3(BJ) finds that lower. Those states were tested for stability only in that functional, from which the others start. The d⁰ molecules of Cr, Ru and Os were tested too, unless a doubt says otherwise, but are taken as open shells only where all four functionals prefer that by 8 kJ/mol or more, since exact exchange favours it. Other singlet molecules are restricted and untested. r²SCAN has no exact exchange, and usually puts barriers too low. Spin–orbit coupling is left out, but for the levels of free O, OH and halogen atoms, which are from separate first-order PBE0 runs in our DFT code.", "thermal_terms": "Ideal gases at 1 bar, of rigid rotors with unscaled harmonic vibrations, each in one conformer. The entropy of modes under about 100 cm⁻¹ is damped by Grimme's formula. All the methods share these terms.", "rates": "Transition-state theory from the free reactants over each saddle, with Eckart's tunnelling. That is in series with their meeting, as hard spheres 5 Å across, and with the products' parting, by detailed balance with such a meeting (or for a single product, with its falling apart at kT/h). They're forward rates, in the limit of high pressure, with any complex in a steady state. An error of 10 kJ/mol changes one eightfold at 300 °C. The shared entropies' error can be tenfold too, and isn't in the spread."}, "known_errors": ["Against measurements on small molecules, ωB97M-V missed three of our five marks. Its reaction enthalpies are off by 7 kJ/mol on average (8%) in 27 cases with no transition metal, which passed, and by 20 (24%) in 14 with one, which missed. Its 16 rates of abstraction are off threefold on average, which passed. Its 12 other rates are off twentyfold, and their changes between like cases by 106%, which missed. The worst are its only two of transition metals: Ti(NMe2)4 with NH3 is ten million times too slow, for no known reason, and Fe(CO)4 with H2, which changes spin, 20,000 times too fast. Its 20 activation energies are off by 7 kJ/mol (42%), which missed. In that order CCSD(T), which lacks that Ti case, is off by 6%, 16%, elevenfold, eightfold and 21%. Four more cases have no calculated rate. Nearly all the rates are of silanes and germanes, and none is of Mo, W, Ru, Rh or Ir, nor of an exchange between centres, a silylation, an addition to an oxo or a transfer of O.", "In 47 random cases with a rate, most of them small, a separate search from other random starts gave one over ten times higher in 1 (2%), by 300,000 times, and over ten times lower in 2.", "DFT refines only the potential's lowest saddle for a stage, unless that fails. "], "molecules": {"Mo((CH3)3CN)2Cl2": {"spin": "singlet", "reacting_bonds": ["Mo–Cl 2.29 Å, order 0.93"], "charges_e": ["Mo +0.70"], "dipole_D": 4.98, "symmetry_number": 2}, "Si2H6": {"spin": "singlet", "reacting_bonds": ["Si–Si 2.33 Å, order 0.95"], "charges_e": ["Si +0.20"], "dipole_D": 0.0, "symmetry_number": 6}, "Mo((CH3)3CN)2(SiH3)Cl": {"spin": "singlet", "reacting_bonds": ["Mo–Si 2.51 Å, order 0.95"], "charges_e": ["Mo +0.59"], "dipole_D": 4.4, "symmetry_number": 1}, "SiH3Cl": {"spin": "singlet", "reacting_bonds": ["Si–Cl 2.05 Å, order 1.13"], "charges_e": ["Si +0.34"], "dipole_D": 1.34, "symmetry_number": 3}}, "reaction_enthalpy_at_298_K_kJ_mol": {"ωB97M-V": -1.7, "PW6B95-D3(BJ)": 8.0, "PBE0-D3(BJ)": 13.1, "r²SCAN-D4": 21.6, "range": "23.3 kJ/mol, 210% of their mean size", "signs": "too near zero to tell"}, "of_which_zero_point_kJ_mol": 2.6, "reaction_entropy_at_298_K_J_mol_K": 4.8, "ωB97M-V_reaction_free_energy_at_1_bar_kJ_mol": {"100 °C": -3.3, "200 °C": -3.5, "300 °C": -3.6, "400 °C": -3.5}, "paths": [{"whole_spin": "singlet", "tries": 248, "path": "The lowest found. A lower one may exist.", "stages": [{"saddle_between": "the reactants' complex and the products' complex, by descents on the potential, whose saddle is like this one", "imaginary_mode_cm-1": "86i", "enthalpy_over_the_free_reactants_at_298_K_kJ_mol": {"ωB97M-V": 114.1, "PW6B95-D3(BJ)": 101.0, "PBE0-D3(BJ)": 108.2, "r²SCAN-D4": 123.3, "range": "22.3 kJ/mol, 20% of their mean size", "signs": "agree"}, "of_which_zero_point_kJ_mol": 11.4, "entropy_at_298_K_J_mol_K": -198.2, "parting": ["Mo–Cl 2.45 Å, order 0.73", "Si–Si 2.66 Å, order 0.46"], "forming": ["Mo–Si 2.65 Å, order 0.55", "Si–Cl 2.59 Å, order 0.34"], "other_bonds_between_the_two": ["Mo–Si 2.77 Å, order 0.38", "N–Si 2.72 Å, order 0.14", "N–Si 2.66 Å, order 0.13"], "charge_on_the_first_reactants_atoms_e": 0.02, "structure_Å": "Mo 0.00 0.00 0.00; C -0.34 2.93 -2.69; H -0.30 3.97 -3.04; H -1.39 2.66 -2.51; H 0.06 2.29 -3.48; C 0.47 2.80 -1.39; C -0.08 3.75 -0.32; H -1.14 3.54 -0.12; H 0.48 3.63 0.62; H 0.03 4.79 -0.67; C 1.96 3.07 -1.65; H 2.38 2.34 -2.36; H 2.09 4.08 -2.08; H 2.53 3.02 -0.71; N 0.29 1.48 -0.83; C 2.80 0.99 2.10; H 3.81 1.19 2.49; H 2.12 0.82 2.95; H 2.44 1.87 1.55; C 2.83 -0.24 1.19; C 3.69 0.02 -0.05; H 3.30 0.88 -0.62; H 3.71 -0.86 -0.71; H 4.73 0.25 0.25; C 3.33 -1.48 1.95; H 4.35 -1.30 2.32; H 3.34 -2.36 1.30; H 2.67 -1.69 2.81; N 1.45 -0.47 0.79; Cl -1.56 -1.88 0.05; Cl -1.36 0.89 1.68; Si 0.34 -0.62 -2.56; H 1.51 0.17 -3.01; H -0.94 -0.03 -2.99; H 0.45 -1.93 -3.26; Si 0.81 -2.53 -0.76; H 0.07 -3.46 -1.63; H 0.97 -3.11 0.59; H 2.19 -2.41 -1.34"}]}], "rates": {"°C": [100, 200, 300, 400], "log10_rate_constant_cm3_per_molecule_and_s": {"ωB97M-V": [-32.7, -29.2, -26.8, -25.1], "PW6B95-D3(BJ)": [-30.9, -27.7, -25.6, -24.1], "PBE0-D3(BJ)": [-31.9, -28.5, -26.3, -24.7], "r²SCAN-D4": [-34.0, -30.2, -27.7, -25.8], "range": [3.1, 2.5, 2.1, 1.7]}, "ωB97M-V_log10_chance_per_collision": [-23.2, -19.7, -17.4, -15.7], "ωB97M-V_limited_at_300_°C_by": "a saddle", "ωB97M-V_tunnelling_factor_at_the_highest_saddle": [1.0, 1.0, 1.0, 1.0]}, "run_times": ["search over shapes, conformers and spins, with the learned potential OrbMol-v2, 2 runs (31 to 34 atoms): 95 to 265 s each on 16 vCPUs (AMD EPYC, Intel Xeon).", "ωB97X-D3(BJ) relaxations and vibrations, and single points in four functionals, in PySCF, 2 runs (31 to 34 atoms): 3,933 to 6,283 s each on 16 vCPUs (AMD EPYC).", "search over shapes, conformers and spins, with the learned potential OrbMol-v2, 2 runs (5 to 8 atoms): 12 to 16 s each on 4 vCPUs (AMD EPYC, Intel Xeon).", "ωB97X-D3(BJ) relaxations and vibrations, and single points in four functionals, in PySCF, 2 runs (5 to 8 atoms): 37 to 60 s each on 4 vCPUs (AMD EPYC).", "search for a reaction's path, with the learned potential OrbMol-v2, 2 runs (39 atoms): 3,814 to 4,407 s each on 16 vCPUs (AMD EPYC).", "ωB97X-D3(BJ) saddle search and vibrations, and single points in four functionals, in PySCF (39 atoms): 9,126 s on 32 vCPUs (AMD EPYC)."]}